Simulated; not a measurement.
{"formula": "La2Pt2O5", "space_group": "P4_2/m", "property": "lattice thermal conductivity", "of": {"temperature_K": 300}, "method": {"name": "the phonons' Boltzmann equation with three-phonon, four-phonon and isotope scattering, and wave-like tunnelling between branches, on forces from r²SCAN", "program": "The DFT code, phono3py 4.13 and FourPhonon 1.3, with our own scripts for the force constants", "known_error": "In our test of r²SCAN near 300 K on 44 crystals that are bonded in three dimensions, it lay typically 13% above single crystals' measured values and 50% above polycrystals', and one in ten was off by a factor of 2."}, "notes": ["The crystal is taken as perfectly ordered, and any mixing of its elements on one kind of site, as in a solid solution, would usually lower the conductivity, and greatly if their masses differ widely.", "The conductivity is a mean over directions, for the perfect lattice as it is at 0 K, whether or not that survives to this temperature.", "The force constants were fitted to the forces in 78 randomly displaced supercells, with Born charges found by perturbation theory with r²SCAN.", "The strongest bonds set the cubic forces' share, which says little of a loosely held atom.", "The carriers' medians are weighted by the heat that each mode carries, and that of the free path needn't be the product of the other two. These medians follow whichever modes still carry the heat, so more scattering can raise them.", "Branches are counted from the lowest at each wavevector.", "The phonons' mesh has 441 wavevectors, and a listed mode's share of the heat is that of all its equivalent wavevectors together. The modes nearest Γ also stand for the longer waves that the mesh misses, so their shares, and those of the lowest frequencies, depend on the mesh.", "Tunnelling between branches is in the conductivity, and is left out of the shares of the heat and of the medians.", "An element's sites are numbered in the order in which the structure lists them.", "Wavevectors q are in the reciprocal axes of the conventional cell.", "The values leave out spin–orbit coupling.", "The remaining notes are on the crystal's structure and ground state.", "In our tests on compounds of Rh, Ir, Pd, Pt or Au with oxygen or a halogen, the gap in r²SCAN was typically 30 to 50% narrower than HSE06's, which may itself be too wide."], "values": {"conductivity_W_per_m_K": 8.5, "conductivity_by_axis_W_per_m_K": {"a": 7.0, "b": 7.0, "c": 12}, "isotopically_pure_conductivity_W_per_m_K": 8.6, "conductivity_in_100_nm_grains_W_per_m_K": 5.2, "conductivity_by_axis_within_one_100_nm_grain_W_per_m_K": {"a": 4.0, "b": 4.0, "c": 7.5}, "frequency_below_which_heat_is_carried_in_100_nm_grains_cm-1": {"50%": 73, "90%": 162}, "percent_of_heat_by_the_lowest_three_branches_in_100_nm_grains": 55, "lattice_thermal_diffusivity_mm2_per_s": 3.6, "isochoric_heat_capacity_MJ_per_m3_K": 2.37, "heat_carriers": {"median_free_path_nm": 52, "median_speed_km_per_s": 2.4, "median_lifetime_ps": 22, "percent_of_heat_capacity_that_carries_half_the_heat": 1.2}, "frequency_below_which_heat_is_carried_cm-1": {"50%": 55, "90%": 135}, "percent_of_heat_by_frequency_cm-1": {"0 to 20": 5, "20 to 40": 25, "40 to 60": 22, "60 to 80": 18, "80 to 100": 6, "100 to 120": 7, "120 to 140": 8, "140 to 160": 2, "160 to 180": 1, "over 180": 5}, "percent_of_heat_by_branch": {"1": 16, "2": 31, "3": 23, "4": 4, "5": 2, "6": 2, "7 to 54": 22}, "modes_that_carry_the_most_heat": [{"branch": 2, "at": "q = (1/7, 0, 1/9)", "equivalent_wavevectors": 8, "frequency_cm-1": 26, "speed_km_per_s": 2.7, "lifetime_ps": 140, "percent_of_heat": 5.5}, {"branch": 3, "at": "q = (1/7, 0, 0)", "equivalent_wavevectors": 4, "frequency_cm-1": 33, "speed_km_per_s": 4.5, "lifetime_ps": 67, "percent_of_heat": 4.7}, {"branch": 3, "at": "q = (0, 0, 1/9)", "equivalent_wavevectors": 2, "frequency_cm-1": 35, "speed_km_per_s": 5.2, "lifetime_ps": 79, "percent_of_heat": 3.3}, {"branch": 3, "at": "q = (1/7, 0, 1/9)", "equivalent_wavevectors": 8, "frequency_cm-1": 46, "speed_km_per_s": 4.5, "lifetime_ps": 25, "percent_of_heat": 2.9}, {"branch": 2, "at": "q = (1/7, 0, 0)", "equivalent_wavevectors": 4, "frequency_cm-1": 17, "speed_km_per_s": 2.7, "lifetime_ps": 110, "percent_of_heat": 2.8}, {"branch": 2, "at": "q = (1/7, 1/7, 1/9)", "equivalent_wavevectors": 8, "frequency_cm-1": 32, "speed_km_per_s": 2.6, "lifetime_ps": 77, "percent_of_heat": 2.7}, {"branch": 3, "at": "q = (1/7, 1/7, 0)", "equivalent_wavevectors": 4, "frequency_cm-1": 46, "speed_km_per_s": 4.2, "lifetime_ps": 41, "percent_of_heat": 2.1}, {"branch": 1, "at": "q = (1/7, 0, 1/9)", "equivalent_wavevectors": 8, "frequency_cm-1": 23, "speed_km_per_s": 2.5, "lifetime_ps": 49, "percent_of_heat": 1.7}], "heat_capacity_weighted_anharmonic_linewidth_percent_of_frequency": 0.94, "cubic_forces_at_classical_thermal_displacements_percent_of_harmonic": 16, "four_phonon_percent_of_heat_carrying_phonons_scattering": 4, "tunnelling_percent_of_conductivity": 3}, "structure": {"cell": {"a": 6.752, "c": 5.601}, "sites": [["La", "4j", 0.1065, 0.2615, 0], ["Pt", "4j", 0.4024, 0.6918, 0], ["O", "2e", 0, 0, 0.25], ["O", "8k", 0.2004, 0.5929, 0.2429]], "relaxed_in": "r²SCAN", "starting_structure": "a guess, made by putting other elements into another crystal's structure, and relaxing or resizing it with learned potentials"}, "ground_state": {"method": "r²SCAN", "program": "dft", "energy_above_hull_meV_per_atom": 0, "magnetic_order": "none"}, "notes_on_the_results": {"notes": ["The conductivity would be 4% higher without four-phonon scattering, and unchanged in the relaxation-time approximation.", "Our own correction for the longest sound waves, which phono3py's mesh samples poorly, gives 12% of the conductivity.", "The grains' walls are taken to scatter every phonon. The conductivity in grains includes 0.25 W/(m K) of tunnelling, which was calculated again with the walls' scattering added to the modes' widths. The values by axis within one grain include tunnelling.", "By the fitted force constants, the lowest optical mode at Γ is 91 cm⁻¹, moving the atoms mostly perpendicular to c, with 53% of its kinetic energy on La and 39% on Pt; and the lowest mode of the waves that double the cell, at X, is 52 cm⁻¹, moving the atoms mostly along c, with 78% of its kinetic energy on Pt, 11% on La and 11% on O (11% on O2). A mode can be low because its atoms are heavy, so these shares needn't show which atom is held most loosely.", "A separate calculation of its harmonic spectrum, by frozen waves, found no imaginary mode at its own wavevectors."]}, "run_times": {"this_property": ["Drawing of randomly displaced supercells: 2 s on 4 vCPUs (AMD EPYC).", "r²SCAN single point, 74 runs: from 10 s (54 atoms, 2×2×2 k-mesh) to 33 s (90 atoms, 2×2×2 k-mesh) on 16 vCPUs (AMD EPYC), summing to 21 min.", "r²SCAN single point, 8 runs: from 24 s (54 atoms, 4 k-points) to 44 s (90 atoms, 2 k-points) on 4 vCPUs (AMD EPYC), summing to 4.2 min.", "r²SCAN DFPT permittivity and Born charges with their ground state (18 atoms, 54 k-points, further k-points of its own for the field's response): 15 s on 16 vCPUs (AMD EPYC).", "phono3py and FourPhonon, phonon Boltzmann transport with three-phonon scattering and randomly sampled four-phonon processes, after a fit of force constants to given forces (18 atoms, 441 three-phonon q-points): 4.8 min on 16 vCPUs (AMD EPYC).", "Together these used 7.3 vCPU-hours."]}}